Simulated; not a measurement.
{"property": "how strain changes a point defect's energies", "host": "zinc-blende ZnS", "formula": "ZnS", "defect": "Al on a site of Zn", "symbol": "Al_Zn", "method": "Plane-wave PAW DFT, in a supercell of 256 sites with one k-point away from Γ, Gaussian smearing of 0.01 eV and no symmetry, at 0 K and without vibrations, dispersion or spin–orbit coupling. Each charge starts from its own lowest site, structure and spin, which a search of many sites, rebonded shapes and random moves had found in r²SCAN and HSE06, without strain and with an older build. HSE06 relaxed the atoms to 0.005 eV/Å without strain, and to 0.01 at each strain of the series. DD-r²SCAN and r²SCAN each moved the atoms again, without strain. Each method has its own lattice and elastic constants, and its cutoff's middle is 390 eV in HSE06, 450 eV in DD-r²SCAN and 450 eV in r²SCAN. DD-r²SCAN is a dielectric-dependent global hybrid on r²SCAN, whose 18.4% of exact exchange is the inverse of r²SCAN's optical permittivity. G₀W₀ gives only the slope of the host's gap, on r²SCAN's orbitals and lattice and among 6×6×6 k-points. Each relaxed cell was searched for lower electronic states. A strained one starts from the unstrained structure and magnetic order, so another form may come lower under strain. Dipoles come from the stress less the perfect supercell's, averaged over the defect's own symmetry. Charged formation energies have Kumagai and Oba's correction, with r²SCAN's static permittivity and its slope in the strain. Their dipoles take the band edge's own slope, in place of the program's estimated offset.", "known_error": "Against measurements, and as a share of their mean size, HSE06 missed the volumes of 12 dopants in Si, Ge, GaAs and diamond by 20% on average, the pressure shifts of 16 levels in Si, Ge, GaAs and InP by 19%, and the traceless dipoles of 6 defects in Si and diamond by 26%, with every clear sign right. Most of those levels' shifts are largely the band's own. No other host was checked, and so no oxide or nitride.", "definitions": "Strain and stress are positive in tension. The conventional cell's a lies along x and its b in the plane of x and y, and tensors are listed as xx, yy, zz, yz, xz and xy. The elastic dipole is minus the formation energy's slope in the strain, with the atoms' chemical potentials fixed. The relaxation volume is that energy's slope in the pressure, where 1 Å³ is 6.24 meV/GPa. It's the crystal's change of volume at a fixed number of sites. An atom's listed neighbours are only its nearest, and may leave out bonds that are over about a tenth longer. A charged defect's values depend on where its electrons go, and have the Fermi level tied to the valence band's top unless they name the conduction band. Where a strain splits either edge, dipoles and slopes take its mean, while the series takes the highest valence state and the lowest conduction one. Under biaxial strain the crystal is a film on the named plane with a free face, and under uniaxial stress a bar along the named direction with free sides, both by linear elasticity.", "notes": [], "host_crystal": {"space_group": "F-43m", "a_b_c_Å": {"HSE06": [5.425, 5.425, 5.425], "DD-r²SCAN": [5.393, 5.393, 5.393], "r²SCAN": [5.39, 5.39, 5.39]}, "volume_per_atom_Å3": {"HSE06": 19.96, "DD-r²SCAN": 19.61, "r²SCAN": 19.58}, "bulk_modulus_GPa": {"HSE06": 75, "DD-r²SCAN": 80, "r²SCAN": 79}, "elastic_constants_in_HSE06_GPa": {"C11": 103, "C12": 61, "C44": 48}, "band_gap_eV": {"HSE06": 3.28, "DD-r²SCAN": 3.93, "r²SCAN": 2.71}, "gap_under_pressure_meV_per_GPa": {"HSE06": 63.2, "DD-r²SCAN": 61.6, "r²SCAN": 58.5, "G₀W₀": 63.8}, "dipole_to_add_per_unit_charge_for_the_conduction_band_in_HSE06_eV": [4.7, 4.7, 4.7, 0.0, 0.0, 0.0]}, "states": [{"charge": 1, "net_spin_μB": 0, "structure_in_HSE06": {"point_group_within_0.04_Å": "-43m", "in_words": "One Al has 4 S at 2.28 Å, and lies on a site of Zn, which in the perfect crystal has 4 neighbours at a mean 2.35 Å.", "nearest_atoms_Å": ["Al 0.00 0.00 0.00", "S 1.31 1.31 1.31", "S 1.31 -1.32 -1.31", "S -1.31 1.31 -1.31", "S -1.31 -1.32 1.31"]}, "Bader_charges_and_volumes_in_HSE06": "Al +2.33 e and 5.4 Å³; the perfect host's S -0.98 e and 26.7 Å³; the perfect host's Zn +0.98 e and 13.2 Å³", "elastic_dipole_eV": {"HSE06": [1.0, 1.0, 1.0, 0.0, 0.0, 0.0], "DD-r²SCAN": [1.3, 1.3, 1.3, 0.0, 0.0, 0.0], "r²SCAN": [1.5, 1.5, 1.5, 0.0, 0.0, 0.0]}, "relaxation_volume_Å3": {"HSE06": 2.1, "DD-r²SCAN": 2.5, "r²SCAN": 3.1}, "relaxation_volume_with_the_Fermi_level_at_the_conduction_band_Å3": {"HSE06": 12.2, "DD-r²SCAN": 12.4, "r²SCAN": 12.5}, "slopes_of_the_formation_energy": {"meV_per_%_of_biaxial_strain": {"(0 0 1)": {"HSE06": -8, "DD-r²SCAN": -10, "r²SCAN": -12}}, "meV_per_%_of_strain_under_uniaxial_stress": {"[1 1 0]": {"HSE06": -4, "DD-r²SCAN": -5, "r²SCAN": -6}}}}], "agreement_of_the_methods": "Each of the defect's volumes and slopes has 3 methods. Of the 3 that aren't close to zero, they agree on every sign, and their range is a median 32% of the largest size.", "series_in_HSE06": {"hydrostatic_pressure": {"volume_change_%": [-1.5, 0.0, 1.5], "pressure_GPa": [1.16, 0.0, -1.09], "band_gap_eV": [3.355, 3.284, 3.213], "charge_+1": {"change_in_formation_energy_meV": [15, 0, -15], "the_same_at_the_conduction_band_meV": [86, 0, -86], "mean_distance_from_Al_to_its_4_nearest_S_Å": [2.27, 2.278, 2.286]}}, "biaxial_strain_on_(0 0 1)": {"strain_%": [-2.0, -1.0, 0.0, 1.0, 2.0], "stress_GPa": [-1.97, -0.95, 0.0, 0.9, 1.75], "volume_change_per_unit_strain": 0.82, "band_gap_eV": [3.3, 3.295, 3.284, 3.194, 3.108], "rise_of_the_valence_top_beyond_its_mean_slope_meV": [58, 27, 0, 50, 95], "what_spin–orbit_coupling_would_add_to_that_rise_meV": [-1, -1, 0, -14, -19], "charge_+1": {"change_in_formation_energy_meV": [74, 36, 0, 42, 78], "the_same_at_the_conduction_band_meV": [90, 47, 0, -48, -98], "mean_distance_from_Al_to_its_4_nearest_S_Å": [2.269, 2.274, 2.278, 2.283, 2.287]}}, "uniaxial_stress_along_[1 1 0]": {"strain_%": [-1.0, 0.0, 1.0], "stress_GPa": [-0.96, 0.0, 0.93], "volume_change_per_unit_strain": 0.42, "band_gap_eV": [3.26, 3.284, 3.237], "rise_of_the_valence_top_beyond_its_mean_slope_meV": [42, 0, 25], "what_spin–orbit_coupling_would_add_to_that_rise_meV": [-13, 0, -5], "charge_+1": {"change_in_formation_energy_meV": [46, 0, 21], "the_same_at_the_conduction_band_meV": [22, 0, -26], "mean_distance_from_Al_to_its_4_nearest_S_Å": [2.276, 2.278, 2.28]}}}, "run_times": ["HSE06 relaxation and search for lower states of the perfect supercell, in the DFT code (256 atoms): 50 s on one H200.", "HSE06 relaxation and search for lower states, in the DFT code (256 atoms): 61 s on one H100.", "HSE06 relaxations and searches for lower states under strain of the perfect supercell, in the DFT code, 3 runs (256 atoms): 87 to 178 s each on one H200.", "HSE06 relaxations and searches for lower states under strain, in the DFT code (256 atoms): 395 s on one H100.", "DD-r²SCAN relaxation and search for lower states of the perfect supercell, in the DFT code (256 atoms): 86 s on one H200.", "DD-r²SCAN relaxation and search for lower states, in the DFT code (256 atoms): 83 s on one H100.", "r²SCAN relaxation and search for lower states of the perfect supercell, in the DFT code (256 atoms): 191 s on 32 vCPUs (AMD EPYC).", "r²SCAN relaxation and search for lower states, in the DFT code (256 atoms): 372 s on 32 vCPUs (Intel Xeon)."]}